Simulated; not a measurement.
{"series": "The size of Sr on a site of Hf in crystals with a gap, at the charge -2", "what_changes": "the host", "about": "These values are gathered from the members' own records, and the series may have further members that aren't given here. A pair of members is compared in the methods that have both. The methods disagree on it if two put it in opposite orders, each by more than any stated margin, and it's otherwise too close to tell if one is within that margin. Signs are counted likewise. A percentage is null where the mean size is within the margin. Agreement between methods doesn't show that they're right.", "quantities": [{"quantity": "the relaxation volume with the Fermi level tied to the valence band's edge, in Å³", "methods_and_checks": ["Plane-wave PAW DFT, from supercells' stresses, with each method on its own lattice. Against measurements, and as a share of their mean size, HSE06 missed the volumes of 12 dopants in Si, Ge, GaAs and diamond by 20% on average, the pressure shifts of 16 levels in Si, Ge, GaAs and InP by 19%, and the traceless dipoles of 6 defects in Si and diamond by 26%, with every clear sign right. Most of those levels' shifts are largely the band's own. No other host was checked, and so no oxide or nitride."], "members": [{"member": "monoclinic HfO2", "HSE06": 14.2, "DD-r²SCAN": 15.1, "r²SCAN": 15.1}, {"member": "polar Hf0.5Zr0.5O2 with its cations ordered", "HSE06": 14.9, "DD-r²SCAN": 15.0, "r²SCAN": 15.2}, {"member": "polar orthorhombic HfO2", "HSE06": 14.9, "DD-r²SCAN": 14.8, "r²SCAN": 14.9}], "agreement": {"margin": 0.7, "all methods": {"on_each_member's_sign": {"agree": 3, "disagree": 0}, "on_each_pair's_order": {"agree": 0, "disagree": 0, "too_close_to_tell": 3}}, "DD-r²SCAN against HSE06": {"on_each_member's_sign": {"agree": 3, "disagree": 0}, "on_each_pair's_order": {"agree": 0, "disagree": 0, "too_close_to_tell": 3}, "mean_difference": 0.3, "mean_absolute_difference_as_percent_of_the_mean_size": 2.5, "mean_absolute_difference_in_changes_between_members_as_percent_of_their_mean_size": null}, "r²SCAN against HSE06": {"on_each_member's_sign": {"agree": 3, "disagree": 0}, "on_each_pair's_order": {"agree": 0, "disagree": 0, "too_close_to_tell": 3}, "mean_difference": 0.4, "mean_absolute_difference_as_percent_of_the_mean_size": 2.7, "mean_absolute_difference_in_changes_between_members_as_percent_of_their_mean_size": null}}}]}